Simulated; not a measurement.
{"property": "nucleation of a metal on a surface: a small cluster, flat against heaped", "metal": "Mg", "atoms": 6, "substrate": "α-cristobalite SiO₂(101) with 4.9 single silanols per nm²", "series": ["Mg clusters on α-cristobalite SiO₂(101) with 4.9 single silanols per nm², by the number of atoms", "Clusters of 6 atoms on α-cristobalite SiO₂(101) with 4.9 single silanols per nm², by the metal", "Clusters of 6 Mg atoms, by the substrate"], "slab": "The slab was cut from the bulk crystal, with two sheets of tetrahedra. Its lowest layers are held at the bulk's places, and their cut bonds are capped with H. Its top was annealed with the learned potential PET-MAD-S 1.6, and r²SCAN+rVV10 then chose among several forms. Its cell has 112 atoms.", "method": "Plane-wave PAW DFT, with a dipole correction, a 2×2 k-mesh and 0.03 eV of Gaussian smearing, from which the energies are extrapolated to none. r²SCAN+rVV10 (cutoff 570 eV) chose the structures. PBEsol (510 eV) and rev-vdW-DF2 (510 eV) relaxed those again wherever they give a value, with no wider search. All are on r²SCAN+rVV10's lattice. HSE06+D3(BJ) (510 eV) gives single points on r²SCAN+rVV10's structures. In the DFT code each final energy had a search for lower electronic states with collinear spins, which doesn't try every magnetic order. There is no spin–orbit, zero-point or thermal term, and no vibrations were calculated. The free atom is in each method's lowest state, which needn't be the real atom's.", "search": "The learned potentials PET-MAD-S v1.6.0 and PET-OMat-S v1.0.0 (with D3) and a third one relaxed 530 random, grown and altered starts, and any that split or came within 4.3 Å of its periodic image was dropped. r²SCAN+rVV10 at 450 eV on a 1×1 k-mesh shifted off Γ began to relax 19 of their low structures, and went on with 6, of which 3 had the full settings. A potential also chose some of the relaxations' steps, but every structure here ends on DFT's own forces (at most 0.06 eV/Å, or 0.08 in the other relaxed methods).", "definitions": "A cluster is heaped if an atom sits on top of others, or stands over 1.2 Å above one and clearly further from the slab, so an upright one counts. Any other is called flat, and can be tilted, puckered or even three-dimensional. Either may be a saddle. One under which a bond of the slab has parted counts apart, as reacted. Reactions, alloying and defects weren't searched for. But for their difference, the energies are of the lower of flat and heaped, and a positive binding is a gain.", "known_errors": "This method missed our own marks against measurements. In r²SCAN+rVV10, dimers' binding on metals had a median error of 47% (0.09 eV; always guessing the measured median gives 34%), too strong in 6 of 14, with the right sign in 10 of 11 changes over 0.1 eV. Lone atoms' binding, nearly all on metals, had a median error of 26% (0.53 eV; always guessing the measured median gives 15%), too strong in 21 of 26, with the right sign in 48 of 62 changes over 0.1 eV. Whether the flat cluster of six is the lower gave the observed wetting in 50 of 59 pairs, and wrongly said 'wets' in 9 and 'does not wet' in 0, while guessing that metals alone are wetted gets 50. No nitride, silica or passivated face was among these. A search of twice the effort from another seed, on 25 random pairs of this sort, ended over 0.1 eV lower for 8 of 129 structures and as much higher for 1 (by at most 1.2 eV, or 11% of that one's binding against free atoms). It found 6 forms that the first hadn't, and missed 3. With a denser mesh (and a metal one layer thicker) or a wider sheet, the binding per atom of 12 clusters of four against free atoms moved by at most 0.09 eV (2%). Heaped less flat moved by at most 0.11 eV (10% of its mean size), but for one case whose new search missed the lowest heap, by 2.0 eV.", "doubts": ["Some of these results are doubtful; see the notes after them."], "note": "Its flat form's atoms differ in height by 0.8 Å, so that form isn't a level layer.", "energies_eV": {"heaped less flat, for the whole cluster (positive if flat is lower)": {"r²SCAN+rVV10": -0.86, "PBEsol": -0.73, "rev-vdW-DF2": -0.61, "HSE06+D3(BJ)": -0.75}, "binding per atom, against lone adatoms": {"r²SCAN+rVV10": 0.53, "PBEsol": 0.47, "rev-vdW-DF2": 0.31, "HSE06+D3(BJ)": 0.36}, "binding of the last atom, against a lone adatom": {"r²SCAN+rVV10": 0.58, "PBEsol": 0.45, "rev-vdW-DF2": 0.33}, "energy per atom over the bulk metal": {"r²SCAN+rVV10": 1.09, "PBEsol": 1.06, "rev-vdW-DF2": 0.89}, "binding per atom, against free atoms": {"r²SCAN+rVV10": 0.72, "PBEsol": 0.66, "rev-vdW-DF2": 0.48, "HSE06+D3(BJ)": 0.67}, "binding against two clusters, of 4 and 2 atoms": {"r²SCAN+rVV10": 1.05, "PBEsol": 0.87, "rev-vdW-DF2": 0.64, "HSE06+D3(BJ)": 0.78}, "binding against two clusters, of 3 and 3 atoms": {"r²SCAN+rVV10": 1.63, "PBEsol": 1.62, "rev-vdW-DF2": 1.03}}, "agreement_on_the_sign": {"heaped less flat, for the whole cluster (positive if flat is lower)": "all 4 methods agree", "binding per atom, against lone adatoms": "all 4 methods agree"}, "structures_in_r²SCAN+rVV10": {"surface_cell_ang": [[12.86, 0.0], [-2.05, 12.69]], "flat": {"shape": "planar", "raised_atoms": 0, "distances_between_neighbours_ang": [2.91, 2.98, 3.01, 3.03, 3.09, 3.13, 3.47, 3.6, 3.72], "each_atom's_nearest_in_the_slab_ang": ["H 2.64", "O 2.28, H 2.60", "H 2.78", "O 2.14", "H 2.74", "O 2.15"], "heights_over_the_clean_slab's_highest_atom_but_H_ang": [2.4, 1.79, 1.95, 1.82, 2.08, 1.57], "largest_move_of_a_slab_atom_but_H_ang": 0.32, "atoms'_Hirshfeld_moments_muB": [0.0, 0.0, 0.0, 0.0, -0.1, 0.1], "moment_of_the_cell_muB": 0.0, "highest_filled_and_lowest_empty_level_on_the_mesh_from_the_vacuum_eV": [-3.65, -2.87], "binding_within_the_cluster_lifted_off_and_frozen_eV": 2.02, "binding_of_that_frozen_cluster_to_the_slab_eV": 1.47, "distance_to_its_periodic_image_ang": 7.0, "atoms_from_its_middle_ang": ["Mg -1.76 1.22 0.47", "Mg 1.90 0.93 -0.15", "Mg -0.06 -1.93 0.02", "Mg 0.16 3.41 -0.11", "Mg -3.05 -1.58 0.14", "Mg 2.82 -2.05 -0.37"], "nearest_slab_atoms_ang": ["O -0.48 4.49 -1.84", "O 3.92 -2.47 -2.16", "O 3.40 1.28 -1.83", "H -1.46 4.39 -1.76", "H 4.15 0.81 -1.44", "H -0.26 0.37 -1.54", "H 4.89 -2.37 -1.98", "H -5.36 -2.17 -1.22", "O -0.12 0.92 -2.35", "H -3.55 3.31 -1.43", "H -1.87 -4.55 -1.06"]}, "heaped": {"shape": "three-dimensional", "raised_atoms": 1, "distances_between_neighbours_ang": [2.91, 2.97, 2.99, 3.06, 3.06, 3.1, 3.12, 3.14, 3.14, 3.22, 3.38, 3.64], "each_atom's_nearest_in_the_slab_ang": ["O 2.21", "O 2.17", "O 2.15", "H 2.83", "O 5.00", "H 2.86"], "heights_over_the_clean_slab's_highest_atom_but_H_ang": [1.83, 1.62, 1.25, 2.34, 3.84, 2.37], "largest_move_of_a_slab_atom_but_H_ang": 0.45, "bader_charge_e": 0.64, "atoms'_Hirshfeld_moments_muB": [0.1, 0.0, 0.0, 0.1, 0.0, -0.2], "moment_of_the_cell_muB": 0.0, "highest_filled_and_lowest_empty_level_on_the_mesh_from_the_vacuum_eV": [-3.56, -2.64], "binding_within_the_cluster_lifted_off_and_frozen_eV": 2.73, "binding_of_that_frozen_cluster_to_the_slab_eV": 1.62, "distance_to_its_periodic_image_ang": 7.8, "atoms_from_its_middle_ang": ["Mg 0.16 -2.24 -0.38", "Mg -2.18 -0.18 -0.58", "Mg 0.75 0.87 -0.96", "Mg 2.95 -1.09 0.13", "Mg -0.20 -0.06 1.63", "Mg -1.48 2.70 0.16"], "nearest_slab_atoms_ang": ["O 1.84 1.94 -2.47", "O -3.76 -0.53 -2.04", "O -0.04 -3.69 -2.03", "H 2.75 2.18 -2.19", "H -4.59 -0.97 -1.79", "H 5.00 -1.13 -1.82", "H -0.08 -4.65 -1.91", "H -1.93 4.81 -1.73", "O -2.36 0.96 -3.55", "Si 1.68 1.47 -4.06", "Si 0.10 -3.14 -3.59", "Si -3.66 0.01 -3.60", "O 1.37 -2.16 -3.56"]}}, "states_in_HSE06+D3(BJ)": {"flat": {"moment_of_the_cell_muB": 0.0, "highest_filled_and_lowest_empty_level_on_the_mesh_from_the_vacuum_eV": [-3.73, -2.66]}, "heaped": {"moment_of_the_cell_muB": 0.0, "highest_filled_and_lowest_empty_level_on_the_mesh_from_the_vacuum_eV": [-3.61, -2.54]}, "clean slab": {"band_edges_from_the_vacuum_on_a_2x2_mesh_through_Gamma_eV": [-9.17, -1.4]}, "D3's_part_of_heaped_less_flat_which_can_jump_with_coordination_eV": 0.07}, "lone_adatom": {"binding_against_the_free_atom_eV": {"r²SCAN+rVV10": 0.19, "PBEsol": 0.19, "rev-vdW-DF2": 0.16, "HSE06+D3(BJ)": 0.31}, "in_r²SCAN+rVV10": {"each_atom's_nearest_in_the_slab_ang": ["O 2.32"], "heights_over_the_clean_slab's_highest_atom_but_H_ang": [1.35], "largest_move_of_a_slab_atom_but_H_ang": 0.27, "bader_charge_e": 0.21, "atoms'_Hirshfeld_moments_muB": [0.0], "moment_of_the_cell_muB": 0.0, "highest_filled_and_lowest_empty_level_on_the_mesh_from_the_vacuum_eV": [-4.19, -1.7]}}, "free_atom's_unpaired_electrons": {"r²SCAN+rVV10": 0.0, "PBEsol": 0.0, "rev-vdW-DF2": 0.0, "HSE06+D3(BJ)": 0.0}, "bulk_metal_cohesive_energy_eV": {"r²SCAN+rVV10": 1.82, "PBEsol": 1.72, "rev-vdW-DF2": 1.37}, "clean_slab_in_r²SCAN+rVV10": {"band_edges_from_the_vacuum_on_a_2x2_mesh_through_Gamma_eV": [-8.31, -1.59]}, "other_runs": "Those of the lone adatom, the clean slab and the other references are in this pair's record of two atoms, and each smaller cluster's in its own.", "notes_on_the_results": {"doubts": ["Under the flat cluster of 5, a slab atom over 4.5 Å away moved by 1.5 Å, so its energy may include a change of the surface itself.", "Under the heaped cluster of 5, a slab atom over 4.5 Å away moved by 1.4 Å, so its energy may include a change of the surface itself.", "Under the heaped cluster, a slab atom over 4.5 Å away moved by 1.4 Å, so its energy may include a change of the surface itself."]}, "run_times": ["relaxations with a learned potential, and not DFT, 5 runs (118 atoms): 1 to 50 s each on one shared H100.", "search for a cluster's structures on the learned potential PET-MAD-S v1.6.0 (118 atoms): 842 s on 8 vCPUs (Intel Xeon).", "search for a cluster's structures on the learned potential PET-OMat-S v1.0.0 (118 atoms): 1,717 s on 8 vCPUs (AMD EPYC).", "r²SCAN+rVV10 points of a first look at a cluster, in the DFT code, 6 runs (118 atoms): 308 to 1,694 s each on 8 vCPUs (AMD EPYC, AMD EPYC 9755, Intel Xeon).", "r²SCAN+rVV10 points of a first look at a cluster (first steps chosen on PET-MAD-S v1.6.0, corrected to them), in the DFT code, 5 runs (118 atoms): 368 to 808 s each on 8 vCPUs (AMD EPYC 9755, Intel Xeon).", "r²SCAN+rVV10 points of a first look at a cluster (first steps chosen on PET-OMat-S v1.0.0, corrected to them), in the DFT code, 8 runs (118 atoms): 224 to 481 s each on 8 vCPUs (AMD EPYC, AMD EPYC 9755).", "r²SCAN+rVV10 points that relax a cluster, in the DFT code, 4 runs (118 atoms): 439 to 906 s each on 8 vCPUs (Intel Xeon).", "r²SCAN+rVV10 points that relax a cluster (first steps chosen on PET-OMat-S v1.0.0, corrected to them), in the DFT code, 2 runs (118 atoms): 813 to 823 s each on 8 vCPUs (Intel Xeon).", "r²SCAN+rVV10 points that relax a cluster, with the search for lower states, in the DFT code, 2 runs (118 atoms): 964 to 2,170 s each on 16 vCPUs (Intel Xeon).", "r²SCAN+rVV10 points that relax a cluster, with the search for lower states (first steps chosen on PET-OMat-S v1.0.0, corrected to them), in the DFT code (118 atoms): 1,441 s on 16 vCPUs (Intel Xeon).", "PBEsol points that relax a cluster, with the search for lower states, in the DFT code, 2 runs (118 atoms): 356 to 430 s each on 16 vCPUs (Intel Xeon).", "rev-vdW-DF2 points that relax a cluster, with the search for lower states, in the DFT code, 2 runs (118 atoms): 277 to 451 s each on 16 vCPUs (AMD EPYC, Intel Xeon).", "HSE06+D3(BJ) single point of a cluster on its slab, with the search for lower states, in the DFT code, 2 runs (118 atoms): 51 to 62 s each on one H100.", "r²SCAN+rVV10 single points of a cluster lifted off its slab, with the search for lower states, in the DFT code, 2 runs (6 atoms): 318 to 378 s each on 8 vCPUs (AMD EPYC 9755)."]}